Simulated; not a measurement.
{"formula": "BaLa2Ni9", "space_group": "R-3m", "property": "plasma frequency and Fermi velocity", "method": {"name": "r²SCAN", "program": "The DFT code and BoltzTraP2 26.3.1", "known_error": "In our tests on 28 metals, its plasma frequencies missed the measured ones by 13% in the median and were mostly too high, most of all in the magnets Fe and FeSn, at 1.7 and 2.6 times the measured."}, "notes": ["BoltzTraP2 interpolated the bands from 290 irreducible k-points. The sums over the Fermi surface are at 300 K, without spin–orbit coupling. The plasma frequency is Drude's, unscreened. All electrons are taken to have one mean free path λ, which isn't calculated. Correlations that make electrons heavier are left out.", "These are the figures of the magnetic order that is given, and can change much with that order."], "caution": "The crystal's structure or ground state is in some doubt; see the notes after the results.", "structure": {"cell": {"a": 5.104, "c": 24.54}, "sites": [["Ba", "3a", 0, 0, 0], ["La", "6c", 0, 0, 0.1371], ["Ni", "3b", 0, 0, 0.5], ["Ni", "6c", 0, 0, 0.3317], ["Ni", "18h", 0.1674, 0.8326, 0.2521]], "relaxed_in": "r²SCAN", "starting_structure": "a guess, made by putting other elements into a known structure and scaling its cell"}, "values": {"plasma_frequency_eV": 2.23, "rms_fermi_velocity_1e5_m_per_s": 2.24, "resistivity_times_mean_free_path_1e-16_ohm_m2": 24.3, "lowest_plasma_frequency_eV": 1.76, "highest_plasma_frequency_eV": 2.43, "resistivity_times_mean_free_path_along_best_axis_1e-16_ohm_m2": 21.5, "resistivity_times_mean_free_path_along_worst_axis_1e-16_ohm_m2": 32.9, "spin_polarisation_of_current_percent": 6}, "ground_state": {"method": "r²SCAN", "program": "dft", "energy_above_hull_meV_per_atom": 121, "magnetic_order": "ferromagnetic", "kind_of_order_is_decided_in_this_method": false}, "notes_on_the_results": {"notes": ["The plasma frequency is 2.43 eV in the ab plane and 1.76 along c, with a root mean square of 2.23.", "The resistivity times λ is 21.5 × 10⁻¹⁶ Ω m² in the ab plane and 32.9 along c, with a harmonic mean of 24.3.", "The mean plasma frequency is 1.62 eV for the majority spin and 1.52 eV for the minority spin, which add in squares. In these sums the two spins have 0.22 and 0.36 states per eV and atom, with root-mean-square velocities of 2.64 and 1.94 × 10⁵ m/s. With one relaxation time, the current's spin polarisation is 6%, in favour of the majority spin.", "The remaining notes are on the crystal's structure and ground state.", "The magnetic order is undecided, since the lowest states are too close to rank with confidence. DFT often gives a metal weak moments that the real one lacks, so this one's may not be real."]}, "run_times": {"this_property": ["r²SCAN single point with band energies, 5 runs (12 atoms, 512 k-points, spin-polarised): from 16 s (bands at 58 k-points) to 43 s (bands at 320 k-points) on 16 vCPUs (AMD EPYC), summing to 2.5 min.", "BoltzTraP2, band interpolation and Boltzmann transport, 3 runs (12 atoms): from 5 s (20 bands, 58 irreducible k-points) to 7 s (21 bands, 290 irreducible k-points) on 4 vCPUs (AMD EPYC), summing to 17 s.", "Together these used 42 vCPU-minutes."]}}